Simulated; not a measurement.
{"material": "P-31m Ta₂N(10-10) on F-43m ZnS(110)", "family": "metals on semiconductors and insulators", "design": {"substrate": "ZnS", "film": "Ta2N", "fit": 1}, "method": "One abrupt interface between two stoichiometric slabs in vacuum, at 0 K, with the film strained to the substrate. Indices are on the axes of each space group's standard setting. Each crystal was relaxed beforehand in r²SCAN+rVV10 in VASP. The learned potential PET-MAD ranked its faces and endings, and with D3 chose the arrangement, and but for magnetic metals and some other magnets set the film's thinning and inner displacements and each slab's far face, which DFT holds as they are. r²SCAN+rVV10 in our DFT code (PAW, 480 eV, dipole correction) relaxed up to 6 Å on each side of the interface, and the same atoms of each slab alone, for up to three pairs of endings. The values are those of the pair with the highest work of separation less the cost of its two cuts, which is the potential's less what the bare slabs gain in DFT. Band edges are those of the unstrained bulk crystals in HSE06, plus any spin–orbit shift from r²SCAN in VASP, lined up by the atoms' potentials in each slab's middle, and followed to the interface along any field there.", "check_against_measurements": {"summary": "The barriers were compared with published measurements on 249 pairs, whatever face was measured and with a pair's two barriers related by its measured gap, and were 0.45 eV off for electrons and 0.53 for holes (root mean square), with the largest misses on wide gaps. Their differences between two substrates under one metal beat predicting none, though for electrons only narrowly without the gaps of over 5 eV, but those between two metals on one substrate didn't: they were 0.44 eV off against 0.38, though 70% of those measured at 0.2 eV or more had the right sign. The works were compared with those of 62 pairs, mostly from liquid drops on ceramics or glass and then raised by 28% (the median by which the solid metals' calculated surface energies exceed their liquids' measured surface tensions), and were 0.76 J/m² too high on average, most of all on nitrides, SiC and diamond, and their differences were worse than predicting none (1.04 against 0.54 J/m²). The dipole is unchecked. Where two metals' barriers were calculated to differ by 0.65 eV or more, the measured difference was typically a third of that, so a ranking of metals is the calculation's, and may not hold in real contacts. The 25 electron barriers that were calculated at 0.6 eV or less, with 1.5 eV or more for holes, were 0.5 eV too low on average. About a fifth of the library was added after this comparison: most of its magnets, ordered alloys and semimetals, every crystal of over 24 atoms, and those with Pr, Nd or a noble gas. Eleven electron barriers with those metals, seven of them Cr's, were then 0.77 eV off, or 0.43 without Cr on BN, which was 2.2 eV too low. Three more were stopped unfinished.", "properties": {"electron barrier": {"bar": "missed, with an error in a change of substrate of 0.63 eV, against a bar of 0.40 and 1.31 for predicting no change", "least_change_taken_as_resolved": "0.65 eV"}, "hole barrier": {"bar": "missed, with an error in a change of substrate of 0.80 eV, against a bar of 0.40 and 1.71 for predicting no change", "least_change_taken_as_resolved": "0.8 eV"}}, "failed": {"a barrier's change between two metals on one substrate": "an error of 0.44 eV, against a bar of 0.40 and 0.38 for predicting no change", "work of separation": "an error in a change of 1.04 J/m², against a bar of 0.45 and 0.54 for predicting no change"}}, "known_limit": "Against measurements of liquid metals on crystals with a gap, this method's works of separation did worse than predicting no change. They are those of ideal, clean faces, and can be many times the measured ones, above all on diamond, SiC and nitrides. Our DFT code often warns that a k-mesh, which is shifted off Γ, lacks the crystal's symmetry. For 107 bulk crystals with that warning, the HSE06 gaps were within 0.1 eV of VASP's. Its effect on the slabs is untested.", "warnings": ["Nothing tests how far the two crystals would react in time, or whether this interface could be grown. Other faces, endings or oxygen contents can give very different values."], "caution": "Some of these results are doubtful; see the notes after them.", "substrate": {"formula": "ZnS", "space_group": "F-43m", "lattice_lengths_A": [5.37, 5.37, 5.37], "face": "(110)", "cells_in_the_ending": 1, "outer_planes_before_relaxing": "ZnS, ZnS at 1.9 Å", "on_the_relaxed_bare_face": "each element's outermost atom lies at a depth of 0.0 Å for S and 0.6 Å for Zn", "hse06_gap_eV": 3.4, "r2scan_rvv10_gap_without_spin_orbit_coupling_eV": 2.7, "spin_orbit_coupling_included": true, "bare_ionisation_energy_eV": 6.79, "bare_electron_affinity_eV": 3.39}, "film": {"formula": "Ta2N", "space_group": "P-31m", "lattice_lengths_A": [5.279, 5.279, 4.923], "face": "(10-10)", "cells_in_the_ending": 1, "outer_planes_before_relaxing": "Ta₂N, Ta₂N at 1.5 Å", "on_the_relaxed_bare_face": "each element's outermost atom lies at a depth of 0.0 Å for N and 0.1 Å for Ta", "note": "The lattice lengths are the unstrained crystal's, and the bare levels the strained film's.", "bare_work_function_eV": 4.26}, "fit": "3 cells of Ta₂N(10-10) on 4 of ZnS(110), with [1-210] along [001], in 81.6 Å² and 161 atoms; the film is strained by +2.9% and +1.7% in the plane and −2.0% along its normal", "values": {"electron_barrier_eV": 0.97, "hole_barrier_eV": 2.43, "work_of_separation_J_per_m2": 1.93, "shortest_distance_across_A": 2.06, "interface_dipole_eV": -0.1}, "standard_errors": {}, "definitions": {"electron_barrier_eV": "The substrate's conduction edge less the Fermi level.", "hole_barrier_eV": "The Fermi level less the substrate's valence edge.", "work_of_separation_J_per_m2": "The energy to part the interface into two relaxed slabs, with the film still strained.", "shortest_distance_across_A": "The shortest distance between an atom of the substrate and one of the film.", "interface_dipole_eV": "How far joining raises the film's levels against the substrate's, from where a common vacuum level puts them."}, "search": ["the learned potential PET-MAD, with D3's dispersion, relaxed 32 placings, and has a work of separation of 2.09 J/m² for this one", "ZnS ends, before relaxing and in one cell of its face, in ZnS, ZnS at 1.9 Å", "Ta₂N ends, before relaxing and in one cell of its face, in Ta₂N, Ta₂N at 1.5 Å"], "other_endings": [], "bonding": "shortest distance across 2.06 Å (N–Zn, the film's atom first); contacts within 1.17 times their covalent radii and 0.7 Å of both atoms' shortest: N–Zn 2.5 per nm² at 2.06–2.16 Å, Ta–S 9.8 per nm² at 2.41–2.78 Å, Ta–Zn 8.6 per nm² at 2.70–3.14 Å", "structure": {"cell_A": [[0.0, 5.37, 0.0], [-15.19, 0.0, 0.0], [0.0, 0.0, 44.8]], "symbols": "Zn S Zn S Zn S Zn S Zn S Zn S Zn S Zn S Zn S Zn S Zn S Zn S Zn S Zn S Zn S Zn S Zn S Zn S Zn S Zn S Zn S Zn S Zn S Zn S Zn S Zn S Zn S Zn S Zn S Zn S Zn S Zn S Zn S Zn S Zn S Zn S Zn S Zn S Zn S Zn S Ta Ta N Ta Ta N Ta Ta N Ta Ta N Ta Ta N Ta Ta N Ta Ta N Ta Ta N Ta Ta N Ta Ta N Ta Ta N Ta Ta N Ta Ta N Ta Ta N Ta Ta N Ta Ta N Ta Ta N Ta Ta N Ta Ta N Ta Ta N Ta Ta N Ta Ta N Ta Ta N Ta Ta N Ta Ta N Ta Ta N Ta Ta N", "substrate_atoms": 80, "positions_from_the_learned_potential_A": [[-9.5, 3.07, 7.5], [-7.6, 4.12, 6.93], [-11.39, 5.37, 8.87], [-9.49, 1.34, 8.97], [-9.49, 2.7, 10.88], [-11.39, 4.05, 10.83], [-7.6, 5.37, 12.75], [-9.49, 1.34, 12.75], [-9.49, 2.69, 14.65], [-7.6, 4.03, 14.65], [-11.39, 0.0, 16.55], [-9.49, 1.34, 16.55], [-9.49, 2.69, 18.45], [-11.39, 4.03, 18.45], [-11.39, 5.32, 20.36], [-9.52, 1.34, 20.36], [-9.46, 2.72, 22.2], [-11.45, 3.88, 22.21], [-12.38, 4.56, 24.16], [-9.24, 1.51, 24.19], [-5.7, 3.07, 7.5], [-3.8, 4.12, 6.93], [-7.59, 5.37, 8.87], [-5.7, 1.34, 8.97], [-5.7, 2.7, 10.88], [-7.59, 4.05, 10.83], [-3.8, 5.37, 12.75], [-5.7, 1.34, 12.75], [-5.7, 2.69, 14.65], [-3.8, 4.03, 14.65], [-7.6, 0.0, 16.55], [-5.7, 1.34, 16.55], [-5.7, 2.69, 18.45], [-7.6, 4.03, 18.45], [-7.59, 0.06, 20.3], [-5.68, 1.38, 20.36], [-5.65, 2.87, 22.11], [-7.61, 4.12, 22.22], [-7.5, 5.19, 24.26], [-6.03, 1.69, 24.06], [-1.9, 3.07, 7.5], [-0.0, 4.12, 6.93], [-3.8, 5.37, 8.87], [-1.9, 1.34, 8.97], [-1.9, 2.7, 10.88], [-3.8, 4.05, 10.83], [-0.0, 5.37, 12.75], [-1.9, 1.34, 12.75], [-1.9, 2.69, 14.65], [-0.0, 4.03, 14.65], [-3.8, 0.0, 16.55], [-1.9, 1.34, 16.55], [-1.9, 2.69, 18.45], [-3.8, 4.03, 18.45], [-3.8, 5.37, 20.36], [-1.9, 1.31, 20.31], [-1.9, 2.76, 22.07], [-3.74, 4.13, 22.36], [-3.35, 5.15, 24.55], [-1.73, 1.46, 23.99], [-13.29, 3.07, 7.5], [-11.39, 4.12, 6.93], [-15.19, 5.37, 8.87], [-13.29, 1.34, 8.97], [-13.29, 2.7, 10.88], [-15.19, 4.05, 10.83], [-11.39, 5.37, 12.75], [-13.29, 1.34, 12.75], [-13.29, 2.69, 14.65], [-11.39, 4.03, 14.65], [0.0, 0.0, 16.55], [-13.29, 1.34, 16.55], [-13.29, 2.69, 18.45], [0.0, 4.03, 18.45], [-0.01, 5.33, 20.37], [-13.29, 1.25, 20.28], [-13.38, 2.49, 22.17], [-15.17, 3.97, 22.3], [-14.83, 3.63, 24.67], [-13.46, 1.18, 24.17], [-10.53, 0.71, 37.74], [-12.58, 2.62, 37.73], [-11.56, 4.35, 37.87], [-12.88, 5.27, 36.41], [-10.24, 3.43, 36.41], [-9.02, 1.66, 36.51], [-12.83, 2.54, 34.92], [-10.29, 0.79, 34.92], [-11.56, 4.35, 34.92], [-10.29, 3.47, 33.41], [-12.82, 5.24, 33.41], [-11.56, 1.67, 33.41], [-12.85, 2.58, 31.93], [-10.27, 0.76, 31.93], [-9.02, 4.35, 31.93], [-12.81, 5.24, 30.46], [-10.29, 3.47, 30.45], [-11.55, 1.68, 30.46], [-10.27, 0.8, 28.96], [-12.85, 2.54, 28.97], [-11.55, 4.34, 28.96], [-12.87, 5.25, 27.55], [-10.25, 3.46, 27.47], [-9.0, 1.69, 27.38], [-12.67, 2.6, 26.09], [-10.45, 0.74, 26.12], [-11.55, 4.38, 26.01], [-0.4, 0.71, 37.74], [-2.46, 2.62, 37.73], [-1.43, 4.35, 37.87], [-2.75, 5.27, 36.41], [-0.11, 3.43, 36.41], [-14.09, 1.66, 36.51], [-2.7, 2.54, 34.92], [-0.16, 0.79, 34.92], [-1.43, 4.35, 34.92], [-0.16, 3.47, 33.41], [-2.69, 5.24, 33.41], [-1.43, 1.67, 33.41], [-2.72, 2.58, 31.93], [-0.14, 0.76, 31.93], [-14.09, 4.35, 31.93], [-2.7, 5.24, 30.43], [-0.15, 3.46, 30.42], [-1.43, 1.67, 30.44], [-0.18, 0.78, 28.91], [-2.7, 2.57, 28.93], [-1.43, 4.36, 28.9], [-2.76, 5.26, 27.4], [-0.12, 3.44, 27.41], [-14.09, 1.64, 27.39], [-2.5, 2.57, 26.06], [-0.26, 0.79, 25.95], [-1.42, 4.37, 25.9], [-5.46, 0.71, 37.74], [-7.52, 2.62, 37.73], [-6.5, 4.35, 37.87], [-7.82, 5.27, 36.41], [-5.17, 3.43, 36.41], [-3.96, 1.66, 36.51], [-7.76, 2.54, 34.92], [-5.22, 0.79, 34.92], [-6.49, 4.35, 34.92], [-5.23, 3.47, 33.41], [-7.76, 5.24, 33.41], [-6.49, 1.67, 33.41], [-7.78, 2.58, 31.93], [-5.21, 0.76, 31.93], [-3.96, 4.35, 31.93], [-7.76, 5.24, 30.44], [-5.23, 3.47, 30.45], [-6.5, 1.67, 30.45], [-5.2, 0.78, 28.98], [-7.76, 2.54, 28.92], [-6.5, 4.35, 28.93], [-7.82, 5.24, 27.46], [-5.21, 3.44, 27.47], [-3.96, 1.7, 27.4], [-7.61, 2.59, 25.97], [-5.4, 0.72, 26.15], [-6.53, 4.34, 25.94]], "relaxed_positions_A": [[-9.5, 3.07, 7.5], [-7.6, 4.12, 6.93], [-11.39, 5.37, 8.87], [-9.49, 1.34, 8.97], [-9.49, 2.7, 10.88], [-11.39, 4.05, 10.83], [-7.6, 5.37, 12.75], [-9.49, 1.34, 12.75], [-9.49, 2.69, 14.65], [-7.6, 4.03, 14.65], [-11.39, 0.0, 16.55], [-9.49, 1.34, 16.55], [-9.49, 2.69, 18.45], [-11.39, 4.03, 18.45], [-11.39, 5.34, 20.37], [-9.5, 1.34, 20.34], [-9.45, 2.72, 22.19], [-11.42, 3.89, 22.18], [-12.38, 4.47, 24.17], [-9.28, 1.49, 24.15], [-5.7, 3.07, 7.5], [-3.8, 4.12, 6.93], [-7.59, 5.37, 8.87], [-5.7, 1.34, 8.97], [-5.7, 2.7, 10.88], [-7.59, 4.05, 10.83], [-3.8, 5.37, 12.75], [-5.7, 1.34, 12.75], [-5.7, 2.69, 14.65], [-3.8, 4.03, 14.65], [-7.6, 0.0, 16.55], [-5.7, 1.34, 16.55], [-5.7, 2.69, 18.45], [-7.6, 4.03, 18.45], [-7.59, 0.06, 20.33], [-5.67, 1.37, 20.35], [-5.63, 2.86, 22.13], [-7.6, 4.11, 22.24], [-7.5, 5.24, 24.27], [-6.06, 1.73, 24.08], [-1.9, 3.07, 7.5], [-0.0, 4.12, 6.93], [-3.8, 5.37, 8.87], [-1.9, 1.34, 8.97], [-1.9, 2.7, 10.88], [-3.8, 4.05, 10.83], [0.0, 5.37, 12.75], [-1.9, 1.34, 12.75], [-1.9, 2.69, 14.65], [0.0, 4.03, 14.65], [-3.8, 0.0, 16.55], [-1.9, 1.34, 16.55], [-1.9, 2.69, 18.45], [-3.8, 4.03, 18.45], [-3.78, 5.37, 20.37], [-1.89, 1.32, 20.31], [-1.88, 2.79, 22.08], [-3.74, 4.16, 22.37], [-3.4, 5.33, 24.5], [-1.67, 1.48, 23.98], [-13.29, 3.07, 7.5], [-11.39, 4.12, 6.93], [-15.19, 5.37, 8.87], [-13.29, 1.34, 8.97], [-13.29, 2.7, 10.88], [-15.19, 4.05, 10.83], [-11.39, 5.37, 12.75], [-13.29, 1.34, 12.75], [-13.29, 2.69, 14.65], [-11.39, 4.03, 14.65], [0.0, 0.0, 16.55], [-13.29, 1.34, 16.55], [-13.29, 2.69, 18.45], [0.0, 4.03, 18.45], [0.01, 5.34, 20.38], [-13.29, 1.27, 20.29], [-13.36, 2.49, 22.22], [-15.15, 3.99, 22.29], [-14.8, 3.67, 24.69], [-13.39, 1.13, 24.19], [-10.53, 0.69, 37.77], [-12.59, 2.6, 37.76], [-11.57, 4.33, 37.9], [-12.89, 5.25, 36.44], [-10.24, 3.41, 36.44], [-9.03, 1.64, 36.55], [-12.83, 2.52, 34.96], [-10.3, 0.78, 34.96], [-11.56, 4.33, 34.95], [-10.3, 3.45, 33.44], [-12.83, 5.22, 33.44], [-11.56, 1.65, 33.44], [-12.86, 2.56, 31.96], [-10.28, 0.74, 31.96], [-9.03, 4.33, 31.96], [-12.83, 5.23, 30.48], [-10.3, 3.45, 30.47], [-11.57, 1.65, 30.48], [-10.27, 0.79, 28.99], [-12.86, 2.52, 28.98], [-11.56, 4.34, 28.98], [-12.87, 5.23, 27.54], [-10.25, 3.49, 27.48], [-9.03, 1.68, 27.38], [-12.71, 2.62, 26.11], [-10.48, 0.76, 26.13], [-11.56, 4.38, 26.05], [-0.41, 0.69, 37.77], [-2.46, 2.6, 37.76], [-1.44, 4.33, 37.9], [-2.76, 5.25, 36.44], [-0.12, 3.41, 36.44], [-14.09, 1.64, 36.55], [-2.71, 2.52, 34.96], [-0.17, 0.78, 34.96], [-1.44, 4.33, 34.95], [-0.17, 3.45, 33.44], [-2.7, 5.22, 33.44], [-1.44, 1.65, 33.44], [-2.73, 2.56, 31.96], [-0.15, 0.74, 31.96], [-14.1, 4.33, 31.96], [-2.71, 5.22, 30.45], [-0.15, 3.44, 30.44], [-1.43, 1.65, 30.47], [-0.19, 0.77, 28.93], [-2.71, 2.53, 28.96], [-1.44, 4.34, 28.95], [-2.74, 5.2, 27.4], [-0.14, 3.46, 27.41], [-14.1, 1.62, 27.4], [-2.52, 2.53, 26.08], [-0.29, 0.81, 26.0], [-1.43, 4.35, 25.95], [-5.47, 0.69, 37.77], [-7.53, 2.6, 37.76], [-6.5, 4.33, 37.9], [-7.82, 5.25, 36.44], [-5.18, 3.41, 36.44], [-3.97, 1.64, 36.55], [-7.77, 2.52, 34.96], [-5.23, 0.78, 34.96], [-6.5, 4.33, 34.95], [-5.24, 3.45, 33.44], [-7.76, 5.22, 33.44], [-6.5, 1.65, 33.44], [-7.79, 2.56, 31.96], [-5.22, 0.74, 31.96], [-3.97, 4.33, 31.96], [-7.78, 5.22, 30.45], [-5.23, 3.44, 30.47], [-6.52, 1.64, 30.47], [-5.21, 0.76, 29.0], [-7.76, 2.51, 28.9], [-6.52, 4.34, 28.95], [-7.82, 5.22, 27.46], [-5.2, 3.46, 27.46], [-3.96, 1.67, 27.42], [-7.64, 2.57, 25.96], [-5.38, 0.74, 26.17], [-6.54, 4.32, 25.97]], "largest_force_eV_per_A": 0.054}, "notes_on_the_results": {"warnings": ["The joined cell has rearranged, moving an atom of Zn in ZnS by 1.8 Å, and another search could end elsewhere."]}, "run_times": ["structure search with the learned potential PET-MAD and D3 (161 atoms): 295 s on 16 vCPUs (AMD EPYC).", "r²SCAN+rVV10 potentials and edges of a bulk crystal in our DFT code (2 atoms): 4 s on 16 vCPUs (AMD EPYC).", "HSE06 band edges of a bulk crystal in our DFT code (2 atoms): 9 s on 16 vCPUs (Intel Xeon).", "r²SCAN+rVV10 relaxation of a slab in our DFT code, 3 runs (80 to 161 atoms): 66 to 664 s each on 16 vCPUs (AMD EPYC).", "r²SCAN+rVV10 single point of a slab in our DFT code, 3 runs (80 to 161 atoms): 75 to 285 s each on 16 vCPUs (AMD EPYC)."]}